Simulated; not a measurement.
{"series": "The head-to-tail 90° wall on (011), a twin that exchanges b and c, by the operation (a,c,b), moving so that each oxygen stays within its own tetrahedron of cations, with a vacancy of O, neutral, at (0.25, 0.75, 0.75) of the non-polar parent's cell, in a supercell of 264 sites", "what_changes": "the crystal", "about": "These values are gathered from the members' own records, and the series may have further members that aren't given here. A pair of members is compared in the methods that have both. The methods disagree on it if two put it in opposite orders, each by more than any stated margin, and it's otherwise too close to tell if one is within that margin. Signs are counted likewise. A percentage is null where the mean size is within the margin. Agreement between methods doesn't show that they're right.", "quantities": [{"quantity": "the defect's binding energy to the wall, in eV", "methods_and_checks": ["Plane-wave PAW DFT at 0 K in the DFT code. The structures are r²SCAN+rVV10's, and the other methods are single points on those, scaled to their own lattices. No measured binding energy was found. In cells of 1.5 to 2.25 times the area, those of 54 cases in wurtzites changed on average by 7% of their mean size (one more took another form), three in PbTiO₃ by 27% and nine in HfO₂ by 23%."], "members": [{"member": "HfO₂", "note": "At 2 of its places the flat wall was no minimum, and all or part of it moved with no barrier.", "r²SCAN+rVV10": 0.271, "r²SCAN": 0.26, "PBEsol": 0.25, "LDA": 0.262, "HSE06": 0.253}, {"member": "Hf₀.₅Zr₀.₅O₂ (ordered, in planes that alternate along a)", "note": "At 2 of its places the flat wall was no minimum, and all or part of it moved with no barrier.", "r²SCAN+rVV10": 0.257, "r²SCAN": 0.249, "PBEsol": 0.251, "LDA": 0.256, "HSE06": 0.251}], "agreement": {"margin": 0.02, "all methods": {"on_each_member's_sign": {"agree": 2, "disagree": 0}, "on_each_pair's_order": {"agree": 0, "disagree": 0, "too_close_to_tell": 1}}, "r²SCAN against r²SCAN+rVV10": {"on_each_member's_sign": {"agree": 2, "disagree": 0}, "on_each_pair's_order": {"agree": 0, "disagree": 0, "too_close_to_tell": 1}, "mean_difference": -0.0095, "mean_absolute_difference_as_percent_of_the_mean_size": 3.6, "mean_absolute_difference_in_changes_between_members_as_percent_of_their_mean_size": null}, "PBEsol against r²SCAN+rVV10": {"on_each_member's_sign": {"agree": 2, "disagree": 0}, "on_each_pair's_order": {"agree": 0, "disagree": 0, "too_close_to_tell": 1}, "mean_difference": -0.0135, "mean_absolute_difference_as_percent_of_the_mean_size": 5.1, "mean_absolute_difference_in_changes_between_members_as_percent_of_their_mean_size": null}, "LDA against r²SCAN+rVV10": {"on_each_member's_sign": {"agree": 2, "disagree": 0}, "on_each_pair's_order": {"agree": 0, "disagree": 0, "too_close_to_tell": 1}, "mean_difference": -0.005, "mean_absolute_difference_as_percent_of_the_mean_size": 1.9, "mean_absolute_difference_in_changes_between_members_as_percent_of_their_mean_size": null}, "HSE06 against r²SCAN+rVV10": {"on_each_member's_sign": {"agree": 2, "disagree": 0}, "on_each_pair's_order": {"agree": 0, "disagree": 0, "too_close_to_tell": 1}, "mean_difference": -0.012, "mean_absolute_difference_as_percent_of_the_mean_size": 4.5, "mean_absolute_difference_in_changes_between_members_as_percent_of_their_mean_size": null}}}, {"quantity": "the highest climb to pass the defect, in the harder direction, less the clean wall's barrier, in eV", "methods_and_checks": ["Plane-wave PAW DFT at 0 K in the DFT code. The structures are r²SCAN+rVV10's, and the other methods are single points on those, scaled to their own lattices. These barriers are for a periodic cell, and none has been checked against a measurement. In AlN eight defects' effects on one changed by 100% of their mean size, on average, in a cell of twice the area."], "members": [{"member": "HfO₂", "note": "At 2 of its places the flat wall was no minimum, and all or part of it moved with no barrier. Switching carries the defect along, and a wall that leaves it behind wasn't calculated.", "r²SCAN+rVV10": 0.272, "r²SCAN": 0.262, "PBEsol": 0.252, "LDA": 0.264, "HSE06": 0.253}, {"member": "Hf₀.₅Zr₀.₅O₂ (ordered, in planes that alternate along a)", "note": "At 2 of its places the flat wall was no minimum, and all or part of it moved with no barrier. Switching carries the defect along, and a wall that leaves it behind wasn't calculated.", "r²SCAN+rVV10": 0.257, "r²SCAN": 0.25, "PBEsol": 0.252, "LDA": 0.259, "HSE06": 0.253}], "agreement": {"margin": 0.02, "all methods": {"on_each_member's_sign": {"agree": 2, "disagree": 0}, "on_each_pair's_order": {"agree": 0, "disagree": 0, "too_close_to_tell": 1}}, "r²SCAN against r²SCAN+rVV10": {"on_each_member's_sign": {"agree": 2, "disagree": 0}, "on_each_pair's_order": {"agree": 0, "disagree": 0, "too_close_to_tell": 1}, "mean_difference": -0.0085, "mean_absolute_difference_as_percent_of_the_mean_size": 3.2, "mean_absolute_difference_in_changes_between_members_as_percent_of_their_mean_size": null}, "PBEsol against r²SCAN+rVV10": {"on_each_member's_sign": {"agree": 2, "disagree": 0}, "on_each_pair's_order": {"agree": 0, "disagree": 0, "too_close_to_tell": 1}, "mean_difference": -0.0125, "mean_absolute_difference_as_percent_of_the_mean_size": 4.7, "mean_absolute_difference_in_changes_between_members_as_percent_of_their_mean_size": null}, "LDA against r²SCAN+rVV10": {"on_each_member's_sign": {"agree": 2, "disagree": 0}, "on_each_pair's_order": {"agree": 0, "disagree": 0, "too_close_to_tell": 1}, "mean_difference": -0.003, "mean_absolute_difference_as_percent_of_the_mean_size": 1.9, "mean_absolute_difference_in_changes_between_members_as_percent_of_their_mean_size": null}, "HSE06 against r²SCAN+rVV10": {"on_each_member's_sign": {"agree": 2, "disagree": 0}, "on_each_pair's_order": {"agree": 0, "disagree": 0, "too_close_to_tell": 1}, "mean_difference": -0.0115, "mean_absolute_difference_as_percent_of_the_mean_size": 4.3, "mean_absolute_difference_in_changes_between_members_as_percent_of_their_mean_size": null}}}]}